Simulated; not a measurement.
{"series": "Single impacts of Ar on β-Si₃N₄(0001) with 6.0 OH and 6.0 NH per nm², along the normal, aimed at point 1 of an evenly scattered sequence", "what_changes": "the impact's energy", "about": "These values are gathered from the members' own records, and the series may have further members that aren't given here. A pair of members is compared in the methods that have both. The methods disagree on it if two put it in opposite orders, each by more than any stated margin, and it's otherwise too close to tell if one is within that margin. Signs are counted likewise. A percentage is null where the mean size is within the margin. Agreement between methods doesn't show that they're right.", "quantities": [{"quantity": "the share of its energy that the projectile takes away, in %", "methods_and_checks": ["Each value is from one trajectory of a neutral atom into a slab at rest, by Born–Oppenheimer dynamics in VASP in the functional that is named. It hasn't been checked against measurements. The periodic cells are small, which can change what leaves and the damage. Such cells were tested against much larger ones with Ar, on a learned potential. Where either cell lost an atom off its top, both lost as many in about 70%. The counts of broken bonds differed by 28% of their mean. Bonds are judged by distance."], "members": [{"member": "25 eV", "note": "In r²SCAN: The Ar is reflected, and keeps 4.60 eV (18.4% of its energy). Nothing else leaves within 277 fs. No bond is left broken or new.", "r²SCAN": 18.4}, {"member": "50 eV", "note": "In r²SCAN: The Ar is reflected, and keeps 6.02 eV (12.0% of its energy). Nothing else leaves within 326 fs. Once relaxed, atoms of the slab that have moved by over 1 Å: 1 N and 4 H (the deepest began 0.2 Å beneath the host's top). The furthest move is 1.78 Å. Bonds between its remaining atoms that are broken: 1 Si–N and 1 N–H. New ones: 1 N–N and 1 Si–H (1.49 to 1.53 Å). Its own record lists a doubt.", "r²SCAN": 12.0}]}, {"quantity": "the projectile's greatest depth beneath the host's highest atom, in Å", "methods_and_checks": ["Each value is from one trajectory of a neutral atom into a slab at rest, by Born–Oppenheimer dynamics in VASP in the functional that is named. It hasn't been checked against measurements."], "members": [{"member": "25 eV", "r²SCAN": -0.06}, {"member": "50 eV", "note": "Its own record lists a doubt.", "r²SCAN": 0.59}]}, {"quantity": "the greatest kinetic energy of any of the slab's atoms, in eV", "methods_and_checks": ["Each value is from one trajectory of a neutral atom into a slab at rest, by Born–Oppenheimer dynamics in VASP in the functional that is named. It hasn't been checked against measurements."], "members": [{"member": "25 eV", "r²SCAN": 7.57}, {"member": "50 eV", "note": "Its own record lists a doubt.", "r²SCAN": 16.86}]}, {"quantity": "the potential energy at the step with the greatest force on the projectile, in eV", "methods_and_checks": ["Single points in VASP on structures from one r²SCAN trajectory for each member, counted from the slab at rest and the projectile far away. All the methods share those structures, and what an impact leaves is partly chance, so their agreement doesn't make a jump between members a trend. No such energy has been checked against a measurement."], "members": [{"member": "25 eV", "r²SCAN": 9.9, "r²SCAN+rVV10": 9.71, "PBEsol": 9.22, "RPBE": 10.42, "HSE06": 9.9}, {"member": "50 eV", "note": "Its own record lists a doubt.", "r²SCAN": 15.52, "r²SCAN+rVV10": 15.32, "PBEsol": 14.45, "RPBE": 15.83}], "agreement": {"margin": 0.2, "all methods": {"on_each_member's_sign": {"agree": 2, "disagree": 0}, "on_each_pair's_order": {"agree": 1, "disagree": 0}}, "r²SCAN+rVV10 against r²SCAN": {"on_each_member's_sign": {"agree": 2, "disagree": 0}, "on_each_pair's_order": {"agree": 1, "disagree": 0}, "mean_difference": -0.195, "mean_absolute_difference_as_percent_of_the_mean_size": 1.5, "mean_absolute_difference_in_changes_between_members_as_percent_of_their_mean_size": 0.2}, "PBEsol against r²SCAN": {"on_each_member's_sign": {"agree": 2, "disagree": 0}, "on_each_pair's_order": {"agree": 1, "disagree": 0}, "mean_difference": -0.875, "mean_absolute_difference_as_percent_of_the_mean_size": 6.9, "mean_absolute_difference_in_changes_between_members_as_percent_of_their_mean_size": 6.9}, "RPBE against r²SCAN": {"on_each_member's_sign": {"agree": 2, "disagree": 0}, "on_each_pair's_order": {"agree": 1, "disagree": 0}, "mean_difference": 0.415, "mean_absolute_difference_as_percent_of_the_mean_size": 3.3, "mean_absolute_difference_in_changes_between_members_as_percent_of_their_mean_size": 3.7}}}]}